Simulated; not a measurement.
{"subject": "Diffusion of Au along the Σ5 (310)[001] symmetric tilt boundary of Rh (fcc)", "series": ["Solutes and the host's own atoms diffusing along the Σ5 (310)[001] symmetric tilt boundary of Rh (fcc), in which the moving element changes", "Diffusion of Au along grain boundaries of Rh (fcc), in which the boundary changes", "Diffusion of Au along the Σ5 (310)[001] symmetric tilt boundary of metals, in which the host changes"], "method": "Plane-wave PAW r²SCAN, at a cutoff of 450 eV, with no spin–orbit coupling, zero-point energy, tunnelling or entropy. The periodic cell has 152 sites and one defect, 9.7 Å from its images. Its size is fixed, as are the atoms at its second boundary, 11.8 Å away. The perfect crystal's cell has 108 sites, and meshes that are about as dense. A learned potential proposed the defect's forms and the hops between them, some of several atoms at once, within about 4.5 Å of the boundary. An optimiser of ours then relaxed on r²SCAN's forces the forms that might be lowest, and the forms and saddles of the lowest routes, aiming at 0.03 eV/Å, on 4 k-points and with a Gaussian smearing of 0.25 eV. Those runs had no spin. It passed by those of the host's hops that the potential, corrected by the case's DFT results, put about 0.3 eV or more under their route's top. Hops in which atoms pass from site to site in a ring round the cell were left out. Each relaxed hop was traced from end to end, in steps that move no atom by more than about 1 Å, so a short one may have no points but its ends and its top. No frequencies were calculated. Each energy is a single point on 28 k-points, with a search for lower electronic states, extrapolated from a smearing of 0.15 eV. There the program solves a few k-points and interpolates to the rest, and the search's trials take a coarser mesh. The other methods are such single points on r²SCAN's deciding structures, on 28 k-points, scaled to their own volume of Rh: PBEsol (360 eV, lengths × 0.9943) and RPBE (360 eV, lengths × 1.0142). Lengths, charges and moments are r²SCAN's. A route is a chain of hops that carries Au on without end, at least partly along the named direction, and its migration barrier is its highest point over that defect's lowest form. A guest and its vacancy or extra atom travel together, within about half the cell's width, so routes on which they part are left out. Each activation energy counts from the lowest state in its own cell, so where the boundary binds the mover it can have a higher one than the crystal and still carry more. An activation energy adds the cost of forming that defect from the lowest state of Au in the same cell, with the host's atoms taken from or given to the perfect crystal.", "known_errors": "In random cases without a gap, a second search, twice as hard and on another potential, changed the easiest direction's value by 0.03 eV on average (2% of the mean value), and by over 0.1 eV in 4 of 32, and the other direction's by 0.02 eV on average (1% of the mean value), and by over 0.1 eV in 3 of 32. In tests, mostly of metals' grain boundaries, a new search in a cell of about twice the area changed the easiest direction's value by 0.15 eV on average (8% of the mean value), and by over 0.1 eV in 7 of 12, and the other direction's by 0.13 eV on average (6% of the mean value), and by over 0.1 eV in 3 of 11. One ordered boundary or interface at 0 K isn't a real one, which is more disordered and has many routes.", "lab_check": "This sort missed its lab check, of activation energies in metals. Differences between guests in one metal were off by 0.41 eV, or 148% of their measured size. Differences between metals' self-diffusion were off by 0.50 eV, or 54% of their measured size. Most guests' measurements are of the triple product, which includes segregation, and were compared with the route's top over the guest in the perfect crystal. The median of three of our higher-energy boundaries stood for a polycrystal. Each was taken in its easiest direction, though a real polycrystal needs the harder ones too.", "clean_boundary": {"method": "r²SCAN", "crystal": "fcc", "sigma": 5, "disorientation_deg": 36.87, "energy_J_m2": 1.458, "excess_volume_A": 0.35, "work_of_separation_J_m2": 4.14, "roomiest_hole_radius_A": 2.08, "roomiest_hole_radius_in_the_bulk_A": 1.9, "repeat_in_coincidence_cells": 1, "found_by": "A search of 3,467 trials on interatomic potentials, ranked by the learned PET-MAD, varied the grains' slide, the boundary's number of atoms and its repeat, at the crystal's composition. r²SCAN relaxed the lowest candidates, and this is the lowest of those that ended soundly, or the simplest that ties with it."}, "doubts": ["Some of these results are doubtful; see the notes after them."], "in_the_perfect_crystal": [{"defect": "Au on a site", "searched": {"PET-MAD": {"starts": 5, "forms": 1}, "r²SCAN": {"forms": 1}}, "forms": [{"form": "A", "Au": {"neighbours_A": {"Rh": [2.73, 2.73, 2.73, 2.73, 2.73, 2.73, 2.73, 2.73, 2.73, 2.73, 2.73, 2.73]}, "next_atom_beyond_those_A": 3.8, "Voronoi_volume_A3": 14.4, "from_the_nearest_Rh_site_A": 0.0, "Bader_charge_e": -0.27}, "over_the_lowest_form_eV": {"r²SCAN": 0.0}}], "lowest_form_over_the_lowest_state_of_Au_here_eV": {"r²SCAN": 0.0, "PBEsol": 0.0, "RPBE": 0.0}}, {"defect": "Au in place of Rh, with one Rh vacancy", "searched": {"PET-MAD": {"starts": 20, "forms": 5, "paths": 8}, "r²SCAN": {"forms": 2, "paths": 2, "further_tops_looked_at": 1}}, "forms": [{"form": "A", "Au": {"neighbours_A": {"Rh": [2.68, 2.68, 2.68, 2.68, 2.72, 2.72, 2.76, 2.76, 2.77, 2.77, 2.83]}, "next_atom_beyond_those_A": 3.69, "Voronoi_volume_A3": 15.6, "from_the_nearest_Rh_site_A": 0.11, "Bader_charge_e": -0.26}, "emptiest_Rh_site_before_it_was_emptied": {"neighbours_A": {"Rh": [2.69, 2.69, 2.69, 2.69, 2.69, 2.69, 2.69, 2.69, 2.69, 2.69, 2.69, 2.69]}, "next_atom_beyond_those_A": 3.8, "Voronoi_volume_A3": 13.7}, "nearest_atom_to_that_site_now_A": 2.58, "Au_to_that_A": 2.58, "over_the_lowest_form_eV": {"r²SCAN": 0.0}}, {"form": "B", "Au": {"neighbours_A": {"Rh": [2.73, 2.73, 2.73, 2.73, 2.73, 2.73, 2.73, 2.73, 2.74, 2.74, 2.75, 2.75]}, "next_atom_beyond_those_A": 3.79, "Voronoi_volume_A3": 14.4, "from_the_nearest_Rh_site_A": 0.01, "Bader_charge_e": -0.27}, "emptiest_Rh_site_before_it_was_emptied": {"neighbours_A": {"Rh": [2.69, 2.69, 2.69, 2.69, 2.69, 2.69, 2.69, 2.69, 2.69, 2.69, 2.69, 2.69]}, "next_atom_beyond_those_A": 3.8, "Voronoi_volume_A3": 13.7}, "nearest_atom_to_that_site_now_A": 2.61, "Au_to_that_A": 4.64, "over_the_lowest_form_eV": {"r²SCAN": 0.19}}], "lowest_form_over_the_lowest_state_of_Au_here_eV": {"r²SCAN": 1.56, "PBEsol": 1.79, "RPBE": 1.46}, "main_hops": [{"hop": 1, "between_forms": ["A", "A"], "atoms_that_move_A": [["Au", 2.48]], "Au_at_the_top": {"neighbours_A": {"Rh": [2.52, 2.52, 2.52, 2.52, 2.95, 2.95, 2.95, 2.95]}, "next_atom_beyond_those_A": 3.53, "Voronoi_volume_A3": 17.9, "Bader_charge_e": -0.18}, "top_over_its_two_ends_eV": {"r²SCAN": [1.28, 1.28]}, "top_over_the_lowest_form_eV": {"r²SCAN": 1.28}}, {"hop": 2, "between_forms": ["A", "B"], "atoms_that_move_A": [["Rh", 2.57]], "Rh_at_the_top": {"neighbours_A": {"Rh": [2.46, 2.46, 2.46, 2.47, 2.89, 2.9, 2.91, 2.93]}, "next_atom_beyond_those_A": 3.46, "Voronoi_volume_A3": 17.2, "Bader_charge_e": 0.08}, "top_over_its_two_ends_eV": {"r²SCAN": [1.88, 1.69]}, "top_over_the_lowest_form_eV": {"r²SCAN": 1.88}}], "lowest_route_in_any_direction": {"hops_in_a_repeat": 7, "repeat_A": 2.69, "highest_hop": 2, "migration_barrier_eV": {"r²SCAN": 1.88, "PBEsol": 2.02, "RPBE": 1.74}}}, {"defect": "Au as an interstitial, or on a site beside an interstitial Rh atom", "not_calculated": "The learned potential put this defect's forms, and any routes that it found, over 1 eV above another's."}], "at_the_boundary": [{"defect": "Au on a site", "searched": {"PET-MAD": {"starts": 23, "forms": 7}, "r²SCAN": {"forms": 1}}, "forms": [{"form": "A", "Au": {"height_A": 0.85, "neighbours_A": {"Rh": [2.71, 2.71, 2.75, 2.75, 2.81, 2.81, 2.84, 2.84, 2.85, 2.91, 3.18]}, "next_atom_beyond_those_A": 3.42, "Voronoi_volume_A3": 16.9, "from_the_nearest_Rh_site_A": 0.15, "Bader_charge_e": -0.22}, "over_the_lowest_form_eV": {"r²SCAN": 0.0}}], "lowest_form_over_the_lowest_state_of_Au_here_eV": {"r²SCAN": 0.0, "PBEsol": 0.0, "RPBE": 0.0}}, {"defect": "Au in place of Rh, with one Rh vacancy", "searched": {"PET-MAD": {"starts": 167, "forms": 148, "paths": 428}, "r²SCAN": {"forms": 14, "paths": 15, "further_tops_looked_at": 9}}, "forms": [{"form": "A", "Au": {"height_A": 0.19, "neighbours_A": {"Rh": [2.69, 2.69, 2.78, 2.78, 2.79, 2.85, 2.85, 2.86, 2.9]}, "next_atom_beyond_those_A": 3.31, "Voronoi_volume_A3": 18.4, "from_the_nearest_Rh_site_A": 0.43, "Bader_charge_e": -0.27}, "emptiest_Rh_site_before_it_was_emptied": {"height_A": 1.77, "neighbours_A": {"Rh": [2.45, 2.6, 2.63, 2.63, 2.64, 2.64, 2.67, 2.67, 2.72, 2.72]}, "next_atom_beyond_those_A": 3.56, "Voronoi_volume_A3": 14.3}, "nearest_atom_to_that_site_now_A": 2.03, "Au_to_that_A": 2.03, "over_the_lowest_form_eV": {"r²SCAN": 0.0}}, {"form": "B", "Au": {"height_A": 0.64, "neighbours_A": {"Rh": [2.68, 2.72, 2.74, 2.81, 2.82, 2.91, 2.96, 3.03, 3.04, 3.11, 3.13, 3.18, 3.27]}, "next_atom_beyond_those_A": 3.6, "Voronoi_volume_A3": 18.1, "from_the_nearest_Rh_site_A": 0.49, "Bader_charge_e": -0.23}, "emptiest_Rh_site_before_it_was_emptied": {"height_A": 0.58, "neighbours_A": {"Rh": [2.45, 2.59, 2.59, 2.6, 2.61, 2.7, 2.7, 2.72, 2.72]}, "next_atom_beyond_those_A": 3.22, "Voronoi_volume_A3": 14.4}, "nearest_atom_to_that_site_now_A": 2.28, "Au_to_that_A": 2.36, "over_the_lowest_form_eV": {"r²SCAN": 0.21}}, {"form": "C", "Au": {"height_A": 0.57, "neighbours_A": {"Rh": [2.52, 2.64, 2.66, 2.7, 2.71, 2.73, 2.79, 2.83, 3.14, 3.28]}, "next_atom_beyond_those_A": 3.68, "Voronoi_volume_A3": 17.5, "from_the_nearest_Rh_site_A": 0.1, "Bader_charge_e": -0.3}, "emptiest_Rh_site_before_it_was_emptied": {"height_A": 0.99, "neighbours_A": {"Rh": [2.7, 2.7, 2.72, 2.72, 2.72, 2.72, 2.73, 2.73, 2.73, 2.77]}, "next_atom_beyond_those_A": 3.31, "Voronoi_volume_A3": 16.0}, "nearest_atom_to_that_site_now_A": 2.62, "Au_to_that_A": 2.62, "over_the_lowest_form_eV": {"r²SCAN": 0.62}}, {"form": "D", "Au": {"height_A": 0.5, "neighbours_A": {"Rh": [2.51, 2.65, 2.65, 2.72, 2.74, 2.75, 2.79, 2.87, 3.07, 3.3]}, "next_atom_beyond_those_A": 3.7, "Voronoi_volume_A3": 17.8, "from_the_nearest_Rh_site_A": 0.15, "Bader_charge_e": -0.29}, "emptiest_Rh_site_before_it_was_emptied": {"height_A": 0.99, "neighbours_A": {"Rh": [2.7, 2.7, 2.72, 2.72, 2.72, 2.72, 2.73, 2.73, 2.73, 2.77]}, "next_atom_beyond_those_A": 3.31, "Voronoi_volume_A3": 16.0}, "nearest_atom_to_that_site_now_A": 2.56, "Au_to_that_A": 2.56, "over_the_lowest_form_eV": {"r²SCAN": 0.65}}, {"form": "E", "Au": {"height_A": 0.55, "neighbours_A": {"Rh": [2.51, 2.65, 2.66, 2.66, 2.69, 2.73, 2.77, 2.8, 2.81, 3.18, 3.25]}, "next_atom_beyond_those_A": 3.71, "Voronoi_volume_A3": 15.4, "from_the_nearest_Rh_site_A": 0.05, "Bader_charge_e": -0.32}, "emptiest_Rh_site_before_it_was_emptied": {"height_A": 0.58, "neighbours_A": {"Rh": [2.45, 2.59, 2.59, 2.6, 2.61, 2.7, 2.7, 2.72, 2.72]}, "next_atom_beyond_those_A": 3.22, "Voronoi_volume_A3": 14.4}, "nearest_atom_to_that_site_now_A": 2.26, "Au_to_that_A": 4.97, "over_the_lowest_form_eV": {"r²SCAN": 0.74}}, {"form": "F", "Au": {"height_A": 0.56, "neighbours_A": {"Rh": [2.52, 2.65, 2.67, 2.67, 2.69, 2.74, 2.75, 2.79, 2.79, 3.2, 3.21]}, "next_atom_beyond_those_A": 3.69, "Voronoi_volume_A3": 15.4, "from_the_nearest_Rh_site_A": 0.03, "Bader_charge_e": -0.34}, "emptiest_Rh_site_before_it_was_emptied": {"height_A": 0.58, "neighbours_A": {"Rh": [2.45, 2.59, 2.59, 2.6, 2.61, 2.7, 2.7, 2.72, 2.72]}, "next_atom_beyond_those_A": 3.22, "Voronoi_volume_A3": 14.4}, "nearest_atom_to_that_site_now_A": 2.27, "Au_to_that_A": 3.79, "over_the_lowest_form_eV": {"r²SCAN": 0.77}}], "lowest_form_over_the_lowest_state_of_Au_here_eV": {"r²SCAN": 1.06, "PBEsol": 1.19, "RPBE": 0.96}, "main_hops": [{"hop": 1, "between_forms": ["C", "B"], "atoms_that_move_A": [["Au", 2.26]], "Au_at_the_top": {"height_A": 0.57, "neighbours_A": {"Rh": [2.52, 2.56, 2.59, 2.72, 2.75, 2.9, 3.11]}, "next_atom_beyond_those_A": 3.2, "Voronoi_volume_A3": 18.9, "Bader_charge_e": -0.25}, "top_over_its_two_ends_eV": {"r²SCAN": [0.24, 0.64]}, "top_over_the_lowest_form_eV": {"r²SCAN": 0.85}}, {"hop": 2, "between_forms": ["C", "F"], "atoms_that_move_A": [["Rh", 2.67]], "Rh_at_the_top": {"height_A": 0.56, "neighbours_A": {"Rh": [2.45, 2.53, 2.53, 2.65, 2.7, 2.82], "Au": [2.97]}, "next_atom_beyond_those_A": 3.23, "Voronoi_volume_A3": 18.1, "Bader_charge_e": 0.04}, "top_over_its_two_ends_eV": {"r²SCAN": [0.7, 0.55]}, "top_over_the_lowest_form_eV": {"r²SCAN": 1.32}}, {"hop": 3, "between_forms": ["C", "E"], "atoms_that_move_A": [["Rh", 2.52]], "Rh_at_the_top": {"height_A": 0.17, "neighbours_A": {"Rh": [2.4, 2.5, 2.56, 2.69, 2.76, 2.83, 3.06]}, "next_atom_beyond_those_A": 3.24, "Voronoi_volume_A3": 18.3, "Bader_charge_e": 0.04}, "top_over_its_two_ends_eV": {"r²SCAN": [0.71, 0.58]}, "top_over_the_lowest_form_eV": {"r²SCAN": 1.32}}, {"hop": 4, "between_forms": ["A", "E"], "atoms_that_move_A": [["Rh", 2.58], ["Rh", 2.46]], "Rh_at_the_top": {"height_A": 1.75, "neighbours_A": {"Rh": [2.46, 2.48, 2.54, 2.72, 2.73, 2.77, 3.01], "Au": [2.56]}, "next_atom_beyond_those_A": 3.11, "Voronoi_volume_A3": 15.6, "Bader_charge_e": 0.03}, "top_over_its_two_ends_eV": {"r²SCAN": [1.35, 0.61]}, "top_over_the_lowest_form_eV": {"r²SCAN": 1.35}}, {"hop": 5, "between_forms": ["D", "F"], "atoms_that_move_A": [["Rh", 2.67]], "Rh_at_the_top": {"height_A": 0.11, "neighbours_A": {"Rh": [2.41, 2.53, 2.59, 2.64, 2.83, 2.83], "Au": [2.92]}, "next_atom_beyond_those_A": 3.2, "Voronoi_volume_A3": 18.3, "Bader_charge_e": 0.06}, "top_over_its_two_ends_eV": {"r²SCAN": [0.7, 0.58]}, "top_over_the_lowest_form_eV": {"r²SCAN": 1.35}}], "lowest_route_along_[001]": {"hops_in_a_repeat": 8, "repeat_A": {"[001]": 3.8, "[1-30]": 0.0}, "highest_hop": 4, "migration_barrier_eV": {"r²SCAN": 1.35, "PBEsol": 1.46, "RPBE": 1.26}}, "lowest_route_along_[1-30]": {"hops_in_a_repeat": 12, "repeat_A": {"[001]": 0.0, "[1-30]": 6.01}, "highest_hop": 5, "migration_barrier_eV": {"r²SCAN": 1.35, "PBEsol": 1.43, "RPBE": 1.24}}}, {"defect": "Au as an interstitial, or on a site beside an interstitial Rh atom", "searched": {"PET-MAD": {"starts": 142, "forms": 52, "paths": 758}, "r²SCAN": {"forms": 11, "paths": 9, "further_tops_looked_at": 13}}, "forms": [{"form": "A", "Au": {"height_A": 2.58, "neighbours_A": {"Rh": [2.74, 2.75, 2.75, 2.79, 2.79, 2.84, 2.84, 2.9, 2.94, 2.94, 2.98, 3.2, 3.2]}, "next_atom_beyond_those_A": 3.72, "Voronoi_volume_A3": 16.9, "from_the_nearest_Rh_site_A": 0.31, "Bader_charge_e": -0.21}, "Rh_atom_farthest_off_a_site": {"height_A": 1.17, "neighbours_A": {"Rh": [2.44, 2.5, 2.53, 2.55, 2.6, 2.71, 2.73, 2.76, 3.04], "Au": [2.84]}, "next_atom_beyond_those_A": 3.34, "Voronoi_volume_A3": 14.5, "from_the_nearest_Rh_site_A": 1.52}, "Au_to_that_A": 2.84, "host_atoms_well_off_their_sites": 4, "over_the_lowest_form_eV": {"r²SCAN": 0.0}}, {"form": "B", "Au": {"height_A": 0.79, "neighbours_A": {"Rh": [2.71, 2.74, 2.75, 2.81, 2.82, 2.83, 2.85, 2.87, 2.93, 3.03, 3.16, 3.27, 3.35]}, "next_atom_beyond_those_A": 3.41, "Voronoi_volume_A3": 17.2, "from_the_nearest_Rh_site_A": 0.25, "Bader_charge_e": -0.21}, "Rh_atom_farthest_off_a_site": {"height_A": 1.23, "neighbours_A": {"Rh": [2.45, 2.48, 2.5, 2.52, 2.61, 2.66, 2.67, 2.82, 2.83, 3.07]}, "next_atom_beyond_those_A": 3.45, "Voronoi_volume_A3": 14.4, "from_the_nearest_Rh_site_A": 1.47}, "Au_to_that_A": 4.73, "host_atoms_well_off_their_sites": 4, "over_the_lowest_form_eV": {"r²SCAN": 0.02}}, {"form": "C", "Au": {"height_A": 1.22, "neighbours_A": {"Rh": [2.51, 2.55, 2.59, 2.59, 2.67, 2.71, 2.82, 2.85, 2.89, 3.11]}, "next_atom_beyond_those_A": 3.43, "Voronoi_volume_A3": 15.5, "from_the_nearest_Rh_site_A": 1.46, "Bader_charge_e": -0.27}, "Rh_atom_farthest_off_a_site": {"height_A": 1.17, "neighbours_A": {"Rh": [2.46, 2.5, 2.52, 2.53, 2.58, 2.73, 2.8, 2.96, 3.05], "Au": [2.71]}, "next_atom_beyond_those_A": 3.36, "Voronoi_volume_A3": 14.7, "from_the_nearest_Rh_site_A": 1.53}, "Au_to_that_A": 2.71, "host_atoms_well_off_their_sites": 3, "over_the_lowest_form_eV": {"r²SCAN": 0.42}}, {"form": "D", "Au": {"height_A": 1.8, "neighbours_A": {"Rh": [2.53, 2.61, 2.63, 2.64, 2.71, 2.72, 2.74, 2.76, 2.8, 2.85]}, "next_atom_beyond_those_A": 3.47, "Voronoi_volume_A3": 15.2, "from_the_nearest_Rh_site_A": 0.13, "Bader_charge_e": -0.28}, "Rh_atom_farthest_off_a_site": {"height_A": 1.19, "neighbours_A": {"Rh": [2.46, 2.5, 2.5, 2.52, 2.6, 2.6, 2.76, 2.77, 2.86, 3.04]}, "next_atom_beyond_those_A": 3.4, "Voronoi_volume_A3": 14.3, "from_the_nearest_Rh_site_A": 1.53}, "Au_to_that_A": 5.29, "host_atoms_well_off_their_sites": 4, "over_the_lowest_form_eV": {"r²SCAN": 0.52}}, {"form": "E", "Au": {"height_A": 0.21, "neighbours_A": {"Rh": [2.57, 2.61, 2.61, 2.76, 2.78, 2.79, 2.81, 2.82, 2.85, 2.85]}, "next_atom_beyond_those_A": 3.24, "Voronoi_volume_A3": 15.9, "from_the_nearest_Rh_site_A": 0.98, "Bader_charge_e": -0.24}, "Rh_atom_farthest_off_a_site": {"height_A": 0.74, "neighbours_A": {"Rh": [2.39, 2.43, 2.43, 2.46, 2.59, 2.59, 2.82, 2.83, 2.84], "Au": [2.57]}, "next_atom_beyond_those_A": 3.31, "Voronoi_volume_A3": 13.0, "from_the_nearest_Rh_site_A": 1.94}, "Au_to_that_A": 2.57, "host_atoms_well_off_their_sites": 1, "over_the_lowest_form_eV": {"r²SCAN": 0.54}}, {"form": "F", "Au": {"height_A": 1.76, "neighbours_A": {"Rh": [2.55, 2.68, 2.68, 2.68, 2.71, 2.71, 2.72, 2.75, 2.75, 2.76, 2.81]}, "next_atom_beyond_those_A": 3.52, "Voronoi_volume_A3": 14.7, "from_the_nearest_Rh_site_A": 0.06, "Bader_charge_e": -0.26}, "Rh_atom_farthest_off_a_site": {"height_A": 1.24, "neighbours_A": {"Rh": [2.45, 2.48, 2.52, 2.52, 2.62, 2.64, 2.74, 2.78, 2.81]}, "next_atom_beyond_those_A": 3.14, "Voronoi_volume_A3": 14.4, "from_the_nearest_Rh_site_A": 1.45}, "Au_to_that_A": 5.07, "host_atoms_well_off_their_sites": 4, "over_the_lowest_form_eV": {"r²SCAN": 0.72}}], "lowest_form_over_the_lowest_state_of_Au_here_eV": {"r²SCAN": 1.04, "PBEsol": 1.11, "RPBE": 0.94}, "main_hops": [{"hop": 1, "between_forms": ["D", "C"], "atoms_that_move_A": [["Rh", 1.48], ["Au", 1.4], ["Rh", 1.21], ["Rh", 1.15], ["Rh", 1.11]], "Au_at_the_top": {"height_A": 1.72, "neighbours_A": {"Rh": [2.51, 2.51, 2.6, 2.66, 2.67, 2.69, 2.84, 2.9, 3.0]}, "next_atom_beyond_those_A": 3.3, "Voronoi_volume_A3": 15.9, "Bader_charge_e": -0.27}, "top_over_its_two_ends_eV": {"r²SCAN": [0.21, 0.31]}, "top_over_the_lowest_form_eV": {"r²SCAN": 0.73}}, {"hop": 2, "between_forms": ["one that isn't listed", "C"], "atoms_that_move_A": [["Rh", 1.18], ["Rh", 1.15]], "Rh_at_the_top": {"height_A": 1.77, "neighbours_A": {"Rh": [2.47, 2.48, 2.53, 2.55, 2.58, 2.67, 2.67, 2.98, 3.05], "Au": [2.48]}, "next_atom_beyond_those_A": 3.4, "Voronoi_volume_A3": 13.9, "Bader_charge_e": 0.03}, "top": "Its higher end, as no barrier was found between the two.", "top_over_the_lowest_form_eV": {"r²SCAN": 0.84}}, {"hop": 3, "between_forms": ["F", "one that isn't listed"], "atoms_that_move_A": [["Rh", 1.43], ["Rh", 1.39], ["Rh", 1.16], ["Rh", 1.14], ["Rh", 1.04]], "Rh_at_the_top": {"height_A": 1.86, "neighbours_A": {"Rh": [2.49, 2.49, 2.49, 2.53, 2.56, 2.57, 2.6, 2.65, 2.74, 3.01]}, "next_atom_beyond_those_A": 3.58, "Voronoi_volume_A3": 13.7, "Bader_charge_e": 0.0}, "top_over_the_lowest_form_eV": {"r²SCAN": 0.85}}, {"hop": 4, "between_forms": ["F", "D"], "atoms_that_move_A": [["Rh", 1.6], ["Rh", 1.57], ["Rh", 1.45], ["Rh", 1.29], ["Rh", 1.19], ["Rh", 1.14], ["Rh", 1.11]], "Rh_at_the_top": {"height_A": 0.94, "neighbours_A": {"Rh": [2.47, 2.47, 2.48, 2.48, 2.52, 2.53, 2.62, 2.63, 2.84, 2.9]}, "next_atom_beyond_those_A": 3.44, "Voronoi_volume_A3": 13.1, "Bader_charge_e": -0.02}, "top_over_its_two_ends_eV": {"r²SCAN": [0.21, 0.41]}, "top_over_the_lowest_form_eV": {"r²SCAN": 0.93}}, {"hop": 5, "between_forms": ["one that isn't listed", "one that isn't listed"], "atoms_that_move_A": [["Rh", 1.57], ["Au", 1.52], ["Rh", 1.49], ["Rh", 1.23], ["Rh", 1.11]], "Au_at_the_top": {"height_A": 0.98, "neighbours_A": {"Rh": [2.48, 2.48, 2.51, 2.61, 2.61, 2.62, 2.69, 2.71]}, "next_atom_beyond_those_A": 3.23, "Voronoi_volume_A3": 14.7, "Bader_charge_e": -0.27}, "top_over_the_lowest_form_eV": {"r²SCAN": 0.99}}, {"hop": 6, "between_forms": ["C", "E"], "atoms_that_move_A": [["Rh", 1.95], ["Au", 1.79], ["Rh", 1.5], ["Rh", 1.26], ["Rh", 1.24]], "Au_at_the_top": {"height_A": 0.42, "neighbours_A": {"Rh": [2.5, 2.55, 2.55, 2.55, 2.55, 2.59, 2.64, 2.94, 2.94, 2.94, 3.13]}, "next_atom_beyond_those_A": 3.79, "Voronoi_volume_A3": 14.3, "Bader_charge_e": -0.29}, "top_over_its_two_ends_eV": {"r²SCAN": [0.65, 0.52]}, "top_over_the_lowest_form_eV": {"r²SCAN": 1.07}}], "lowest_route_along_[001]": {"hops_in_a_repeat": 8, "repeat_A": {"[001]": 3.8, "[1-30]": 0.0}, "highest_hop": 4, "migration_barrier_eV": {"r²SCAN": 0.93, "PBEsol": 0.9, "RPBE": 0.84}}, "lowest_route_along_[1-30]": {"hops_in_a_repeat": 10, "repeat_A": {"[001]": 0.0, "[1-30]": 6.01}, "highest_hop": 6, "migration_barrier_eV": {"r²SCAN": 1.07, "PBEsol": 1.11, "RPBE": 1.0}}}], "result": {"in the perfect crystal": {"carried_in_r²SCAN_by": "Au in place of Rh, with one Rh vacancy", "activation_energy_eV": {"r²SCAN": 3.44, "PBEsol": 3.81, "RPBE": 3.19}}, "along [001]": {"carried_in_r²SCAN_by": "Au as an interstitial, or on a site beside an interstitial Rh atom", "activation_energy_eV": {"r²SCAN": 1.97, "PBEsol": 2.01, "RPBE": 1.78}}, "along [1-30]": {"carried_in_r²SCAN_by": "Au as an interstitial, or on a site beside an interstitial Rh atom", "activation_energy_eV": {"r²SCAN": 2.11, "PBEsol": 2.22, "RPBE": 1.95}}, "segregation_energy_eV_negative_if_bound": {"r²SCAN": -0.64, "PBEsol": -0.64, "RPBE": -0.59}, "easiest_top_over_the_lowest_state_in_the_perfect_crystal_eV": {"r²SCAN": 1.33, "PBEsol": 1.37, "RPBE": 1.18}, "easiest_direction_less_the_perfect_crystal_eV": {"r²SCAN": -1.47, "PBEsol": -1.8, "RPBE": -1.42}, "agreement": "The methods agree on the sign. In r²SCAN, PBEsol and RPBE the activation energy is lower along the boundary. They span 0.38 eV, or 21% of the largest.", "with_the_segregation_energy_counted": {"about": "That difference plus the segregation energy is the change in the activation energy of the flux of Au, while it's dilute and in equilibrium with the perfect crystal. A strongly bound one soon fills its sites, and then gains less.", "easiest_direction_less_the_perfect_crystal_eV": {"r²SCAN": -2.11, "PBEsol": -2.44, "RPBE": -2.01}, "agreement": "The methods agree on the sign. In r²SCAN, PBEsol and RPBE that flux has a lower activation energy along the boundary. They span 0.43 eV, or 18% of the largest."}, "log10_rates": {"about": "The common logarithm of (kT/h) exp(−E/kT), per second, with that activation energy as E. The prefactor is assumed, and entropies and correlation are left out, so it may be off by a few powers of ten.", "at_100_C": {"easiest direction": {"r²SCAN": -13.7, "PBEsol": -14.3, "RPBE": -11.2, "spread": 3.1}, "perfect crystal": {"r²SCAN": -33.6, "PBEsol": -38.6, "RPBE": -30.2, "spread": 8.4}}, "at_400_C": {"easiest direction": {"r²SCAN": -1.6, "PBEsol": -1.9, "RPBE": -0.2, "spread": 1.7}, "perfect crystal": {"r²SCAN": -12.6, "PBEsol": -15.4, "RPBE": -10.7, "spread": 4.7}}}}, "structures": {"of": "Au as an interstitial, or on a site beside an interstitial Rh atom, at the boundary, relaxed in r²SCAN", "cell_A": [[7.6012, 6.0093, 0.0], [-7.6012, 6.0093, 0.0], [0.0, 0.0, 23.541]], "boundary_at_z_A": 11.77, "symbols": "Rh Rh Rh Rh Rh Rh Rh Rh Rh Rh Rh Rh Rh Rh Rh Rh Rh Rh Rh Rh Rh Rh Rh Rh Rh Rh Rh Rh Rh Rh Rh Rh Rh Rh Rh Rh Rh Rh Rh Rh Rh Rh Rh Rh Rh Rh Rh Rh Rh Rh Rh Rh Rh Rh Rh Rh Rh Rh Rh Rh Rh Rh Rh Rh Rh Rh Rh Rh Rh Rh Rh Rh Rh Rh Rh Rh Rh Rh Rh Rh Rh Rh Rh Rh Rh Rh Rh Rh Rh Rh Rh Rh Rh Rh Rh Rh Rh Rh Rh Rh Rh Rh Rh Rh Rh Rh Rh Rh Rh Rh Rh Rh Rh Rh Rh Rh Rh Rh Rh Rh Rh Rh Rh Rh Rh Rh Rh Rh Rh Rh Rh Rh Rh Rh Rh Rh Rh Rh Rh Rh Rh Rh Rh Rh Rh Rh Rh Rh Rh Rh Rh Rh Au", "lowest_form_A": [[-1.9, 8.8, 0.58], [-3.8, 6.89, 0.99], [-1.9, 11.11, 1.77], [-1.9, 8.11, 21.77], [-3.8, 9.9, 22.55], [-1.9, 11.8, 22.96], [1.9, 2.79, 0.58], [0.0, 0.88, 0.99], [1.9, 5.11, 1.77], [1.9, 2.1, 21.77], [0.0, 3.89, 22.55], [1.9, 5.79, 22.96], [1.9, 8.8, 0.58], [0.0, 6.89, 0.99], [1.9, 11.11, 1.77], [1.9, 8.11, 21.77], [0.0, 9.9, 22.55], [1.9, 11.8, 22.96], [5.7, 8.8, 0.58], [3.8, 6.89, 0.99], [5.7, 11.11, 1.77], [5.7, 8.11, 21.77], [3.8, 9.9, 22.55], [5.7, 11.8, 22.96], [-3.8, 9.31, 2.24], [-1.9, 7.51, 2.84], [-3.81, 11.7, 3.47], [-1.9, 9.89, 4.09], [-3.79, 8.11, 4.64], [-1.89, 6.31, 5.23], [-3.82, 10.5, 5.86], [-1.91, 8.69, 6.46], [-3.79, 6.9, 7.01], [-1.93, 11.11, 7.61], [-3.8, 9.26, 8.23], [-1.84, 7.46, 8.92], [-3.8, 11.67, 9.49], [-2.0, 9.85, 9.95], [-3.81, 8.06, 10.77], [-2.03, 6.06, 11.19], [-1.93, 9.26, 12.36], [-3.78, 11.09, 12.87], [-1.92, 6.92, 13.54], [-3.81, 8.7, 14.06], [-1.9, 10.52, 14.68], [-3.81, 6.32, 15.29], [-1.92, 8.12, 15.92], [-3.81, 9.92, 16.48], [-1.89, 11.71, 17.07], [-3.81, 7.51, 17.69], [-1.9, 9.32, 18.3], [-3.8, 11.11, 18.87], [-1.9, 6.9, 19.45], [-3.8, 8.7, 20.08], [-1.9, 10.52, 20.7], [-3.8, 6.31, 21.29], [0.0, 3.3, 2.24], [1.9, 1.5, 2.84], [0.0, 5.69, 3.47], [1.9, 3.88, 4.08], [-0.01, 2.1, 4.64], [1.9, 0.31, 5.24], [0.01, 4.5, 5.86], [1.9, 2.69, 6.46], [-0.02, 0.89, 7.01], [1.9, 5.11, 7.66], [-0.0, 3.25, 8.23], [1.9, 1.43, 8.84], [-0.01, 5.65, 9.5], [1.9, 3.77, 9.91], [0.01, 2.05, 10.77], [1.9, -0.0, 11.12], [1.9, 3.24, 12.33], [-0.03, 5.08, 12.86], [1.9, 0.91, 13.49], [-0.0, 2.69, 14.06], [1.9, 4.49, 14.66], [0.0, 0.31, 15.29], [1.9, 2.1, 15.88], [0.0, 3.91, 16.48], [1.9, 5.7, 17.06], [0.0, 1.5, 17.69], [1.9, 3.31, 18.29], [-0.0, 5.1, 18.87], [1.9, 0.9, 19.46], [-0.0, 2.7, 20.08], [1.9, 4.51, 20.7], [-0.0, 0.3, 21.29], [0.0, 9.31, 2.26], [1.9, 7.51, 2.84], [-0.01, 11.71, 3.47], [1.9, 9.89, 4.1], [0.01, 8.1, 4.67], [1.9, 6.3, 5.26], [-0.01, 10.51, 5.84], [1.9, 8.7, 6.49], [0.0, 6.9, 7.08], [1.9, 11.08, 7.62], [-0.05, 9.33, 8.17], [0.52, 9.72, 10.6], [-0.03, 11.8, 9.34], [3.28, 9.71, 10.6], [-0.02, 7.5, 11.75], [1.9, 5.86, 11.25], [1.9, 9.25, 12.56], [0.01, 11.15, 12.84], [1.9, 6.88, 13.58], [-0.05, 8.74, 14.14], [1.9, 10.54, 14.74], [-0.01, 6.31, 15.29], [1.9, 8.12, 15.92], [-0.01, 9.92, 16.51], [1.9, 11.71, 17.09], [-0.01, 7.51, 17.68], [1.9, 9.32, 18.31], [0.0, 11.12, 18.89], [1.9, 6.89, 19.44], [-0.0, 8.7, 20.08], [1.9, 10.52, 20.7], [0.0, 6.3, 21.28], [3.8, 9.31, 2.26], [5.7, 7.51, 2.84], [3.81, 11.71, 3.47], [5.7, 9.89, 4.08], [3.79, 8.1, 4.67], [5.69, 6.31, 5.23], [3.8, 10.51, 5.84], [5.71, 8.69, 6.46], [3.79, 6.9, 7.08], [5.72, 11.11, 7.6], [3.84, 9.33, 8.17], [5.64, 7.47, 8.92], [3.82, 11.8, 9.34], [5.79, 9.85, 9.95], [3.81, 7.5, 11.75], [5.83, 6.06, 11.19], [5.72, 9.27, 12.35], [3.78, 11.15, 12.85], [5.71, 6.92, 13.54], [3.84, 8.74, 14.14], [5.69, 10.52, 14.68], [3.8, 6.32, 15.29], [5.72, 8.12, 15.92], [3.8, 9.92, 16.52], [5.69, 11.71, 17.07], [3.8, 7.51, 17.68], [5.7, 9.32, 18.3], [3.8, 11.12, 18.89], [5.7, 6.9, 19.45], [3.8, 8.7, 20.08], [5.7, 10.52, 20.7], [3.8, 6.3, 21.28], [1.89, 7.67, 9.19]], "top_of_the_easiest_route_A": [[-1.9, 8.8, 0.58], [-3.8, 6.89, 0.99], [-1.9, 11.11, 1.77], [-1.9, 8.11, 21.77], [-3.8, 9.9, 22.55], [-1.9, 11.8, 22.96], [1.9, 2.79, 0.58], [0.0, 0.88, 0.99], [1.9, 5.11, 1.77], [1.9, 2.1, 21.77], [0.0, 3.89, 22.55], [1.9, 5.79, 22.96], [1.9, 8.8, 0.58], [0.0, 6.89, 0.99], [1.9, 11.11, 1.77], [1.9, 8.11, 21.77], [0.0, 9.9, 22.55], [1.9, 11.8, 22.96], [5.7, 8.8, 0.58], [3.8, 6.89, 0.99], [5.7, 11.11, 1.77], [5.7, 8.11, 21.77], [3.8, 9.9, 22.55], [5.7, 11.8, 22.96], [-3.8, 9.32, 2.26], [-1.9, 7.52, 2.84], [-3.8, 11.72, 3.47], [-1.9, 9.91, 4.1], [-3.81, 8.12, 4.67], [-1.91, 6.34, 5.24], [-3.81, 10.54, 5.87], [-1.91, 8.74, 6.49], [-3.81, 6.94, 7.06], [-1.9, 11.17, 7.61], [-3.84, 9.35, 8.24], [-1.92, 7.52, 8.86], [0.04, 8.12, 10.72], [-3.84, 8.11, 10.72], [-1.96, 6.3, 11.18], [-1.78, 8.98, 12.38], [-3.83, 10.5, 12.04], [-1.83, 6.77, 13.6], [-3.8, 8.61, 14.04], [-1.95, 10.44, 14.6], [-3.78, 6.24, 15.29], [-1.92, 8.07, 15.92], [-3.81, 9.88, 16.43], [-1.91, 11.67, 17.05], [-3.8, 7.48, 17.68], [-1.91, 9.29, 18.3], [-3.8, 11.08, 18.86], [-1.9, 6.88, 19.46], [-3.8, 8.69, 20.07], [-1.9, 10.5, 20.7], [-3.8, 6.3, 21.3], [-0.0, 3.31, 2.25], [1.9, 1.51, 2.84], [-0.0, 5.71, 3.47], [1.89, 3.91, 4.1], [-0.0, 2.12, 4.67], [1.89, 0.33, 5.24], [-0.01, 4.53, 5.87], [1.88, 2.73, 6.48], [-0.0, 0.94, 7.05], [1.89, 5.15, 7.65], [-0.01, 3.36, 8.26], [1.9, 1.54, 8.88], [-0.05, 5.75, 9.46], [1.9, 3.93, 10.02], [-0.01, 2.17, 10.68], [1.89, 0.25, 11.21], [1.81, 2.95, 12.35], [-0.08, 4.81, 12.32], [1.9, 0.76, 13.61], [0.01, 2.65, 14.11], [1.93, 4.46, 14.55], [0.04, 0.22, 15.36], [1.92, 2.07, 15.89], [0.02, 3.86, 16.49], [1.92, 5.66, 17.04], [0.02, 1.47, 17.69], [1.91, 3.28, 18.3], [0.01, 5.08, 18.88], [1.9, 0.87, 19.46], [0.01, 2.68, 20.07], [1.9, 4.5, 20.7], [-0.0, 0.29, 21.29], [-0.0, 9.32, 2.25], [1.9, 7.52, 2.84], [-0.0, 11.72, 3.47], [1.9, 9.92, 4.08], [-0.0, 8.12, 4.66], [1.89, 6.33, 5.24], [-0.0, 10.54, 5.86], [1.9, 8.73, 6.46], [-0.02, 6.94, 7.05], [1.9, 11.16, 7.63], [0.03, 9.35, 8.23], [1.88, 7.56, 8.83], [0.03, 11.81, 9.45], [1.88, 9.96, 10.01], [1.3, 6.74, 13.42], [1.84, 6.27, 11.08], [1.93, 9.1, 12.4], [0.03, 11.02, 12.74], [3.67, 6.88, 12.71], [-0.02, 8.72, 14.16], [1.89, 10.44, 14.69], [-0.04, 6.24, 15.41], [1.9, 8.04, 15.89], [-0.01, 9.88, 16.51], [1.93, 11.67, 17.1], [-0.0, 7.48, 17.7], [1.9, 9.29, 18.3], [-0.01, 11.09, 18.88], [1.9, 6.87, 19.44], [-0.0, 8.69, 20.07], [1.9, 10.5, 20.7], [0.0, 6.3, 21.29], [3.8, 9.32, 2.25], [5.7, 7.52, 2.84], [3.8, 11.72, 3.46], [5.7, 9.92, 4.09], [3.79, 8.13, 4.66], [5.7, 6.34, 5.24], [3.79, 10.55, 5.84], [5.69, 8.74, 6.47], [3.79, 6.94, 7.04], [5.68, 11.16, 7.64], [3.79, 9.37, 8.23], [5.7, 7.56, 8.85], [3.78, 11.74, 9.48], [5.68, 9.97, 10.02], [3.77, 8.27, 10.6], [5.75, 6.38, 11.2], [5.6, 9.02, 12.37], [3.82, 11.07, 12.77], [5.96, 6.8, 13.62], [3.82, 8.83, 14.23], [5.76, 10.44, 14.63], [3.81, 6.28, 15.26], [5.72, 8.08, 15.94], [3.81, 9.88, 16.56], [5.68, 11.66, 17.1], [3.8, 7.48, 17.68], [5.72, 9.29, 18.31], [3.8, 11.1, 18.92], [5.7, 6.87, 19.45], [3.8, 8.68, 20.07], [5.71, 10.5, 20.71], [3.8, 6.29, 21.28], [-3.82, 11.8, 9.45], [-1.88, 9.99, 10.04]]}, "notes_on_the_results": {"doubts": ["For Au as an interstitial, or on a site beside an interstitial Rh atom, at the boundary: its highest hop along [001] moves 7 atoms at once, by 9.3 Å in all, in a cell only 9.7 Å wide, so its barrier may depend on that width.", "For Au as an interstitial, or on a site beside an interstitial Rh atom, at the boundary: its highest hop along [1-30] moves 5 atoms at once, by 7.7 Å in all, in a cell only 9.7 Å wide, so its barrier may depend on that width."]}, "run_times": ["search for forms and paths on the learned potential PET-MAD, 30 runs (107 to 153 atoms): 2 to 3,060 s each on 8 vCPUs (AMD EPYC, Intel Xeon).", "search for forms and paths on the learned potential PET-MAD, 2 runs (151 to 153 atoms): 1,959 to 3,813 s each on 16 vCPUs (AMD EPYC).", "force constants on the learned potential PET-MAD, from which DFT's optimiser starts, 24 runs (151 to 153 atoms): 42 to 204 s each on 8 vCPUs (AMD EPYC, Intel Xeon).", "r²SCAN relaxations of forms, paths and saddles in the DFT code, 31 runs (151 to 153 atoms): 9 to 121 s each on one H100.", "r²SCAN single point, with a search for lower electronic states, in the DFT code, 29 runs (107 to 153 atoms): 34 to 60 s each on one H100.", "PBEsol stresses of the perfect crystal, for its lattice, in the DFT code (1 atoms): 6 s on 16 vCPUs (AMD EPYC).", "PBEsol single point, with a search for lower electronic states, in the DFT code, 10 runs (151 to 153 atoms): 24 to 26 s each on one H100.", "RPBE stresses of the perfect crystal, for its lattice, in the DFT code (1 atoms): 5 s on 16 vCPUs (AMD EPYC).", "RPBE single point, with a search for lower electronic states, in the DFT code, 10 runs (151 to 153 atoms): 26 to 42 s each on one H100.", "r²SCAN single point, with a search for lower electronic states, in the DFT code, 2 runs (108 to 152 atoms): 39 to 40 s each on one H200.", "PBEsol single point, with a search for lower electronic states, in the DFT code (152 atoms): 24 s on one H200.", "RPBE single point, with a search for lower electronic states, in the DFT code (152 atoms): 23 s on one H200.", "r²SCAN relaxations of forms, paths and saddles in the DFT code, 5 runs (107 to 108 atoms): 248 to 644 s each on 8 vCPUs (AMD EPYC 9755).", "PBEsol single point, with a search for lower electronic states, in the DFT code, 4 runs (107 to 108 atoms): 139 to 448 s each on 8 vCPUs (AMD EPYC, AMD EPYC 9755).", "RPBE single point, with a search for lower electronic states, in the DFT code, 4 runs (107 to 108 atoms): 259 to 412 s each on 8 vCPUs (AMD EPYC, AMD EPYC 9755)."]}